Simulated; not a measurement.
{"property": "segregation of a dopant, solute or vacancy to a planar fault", "host": "Mo", "host_structure": "bcc", "fault": "top of the slip by 1/2[1 1 -1] on (1 1 2)", "guest": "As on a site of Mo", "series": ["Guests on sites of Mo at the top of the slip by 1/2[1 1 -1] on (1 1 2) in bcc Mo"], "definition": "A segregation energy is that of the cell with the guest at a site, less that with it at the reference, 11.0 Å from the fault's middle. A negative one means that the fault binds the guest. The crystal has slipped by 0.43 of the vector, where its energy is highest, so a negative one lowers the barrier to slip.", "method": "r²SCAN in our DFT code, with plane waves and PAW, in a fixed periodic cell of 102 sites, in which the faults lie 22 Å apart and the guest 8.9 Å from its images. The learned potential PET-MAD, which knows no charge, relaxed 15 starts, with the guest or its neighbours pushed off each site. r²SCAN relaxed every atom, from each ideal site, keeping each start's symmetry, with each atomic plane's centre held sideways. The plane waves faded out smoothly about a cutoff of 450 eV, with Gaussian smearing of 0.2 eV, and energies are taken to zero width. It was relaxed on 4×4×1 k-points, and its energy is on 7×7×2. Our DFT code's search for lower electronic states ran on each final structure, on the coarser mesh, and included magnetic ones. PBEsol and RPBE repeated the main sites as single points on r²SCAN's structures, at 300 and 300 eV. The structures were scaled by 0.993 for PBEsol and 1.008 for RPBE, which brings the pure host to that functional's own volume. As one of a random few per cent, r²SCAN's single points were repeated in VASP 6.6.1, at 520 eV and from our DFT code's moments, on the coarser mesh and with our DFT code's change to the finer one added. There is no spin–orbit coupling, and no vibration or temperature. Neighbours are listed out to 3.33 Å, or to 1.22 times the nearest one's distance if that is more.", "known_errors": "These segregation energies haven't been checked against measurements. Wider or longer cells, or denser k-meshes, moved the energies of ten substitutional solutes in nonmagnetic elemental metals by 0.005 eV (5%) on average, and at most by 0.02. Larger cells weren't tried in compounds. A search with three times the starts and no symmetry changed one of 13 cases drawn at random, none of them an interstitial, by over 0.01 eV. That was Ni in TiN, by 0.06, which can leave its site in several directions. A metal's expansion is an estimate, corrected by the finer mesh's stress and a guessed stiffness, and can differ by 0.05 Å from its relaxed structure's.", "segregation_energy_on_the_site_nearest_the_fault's_middle_eV": {"r2SCAN": -1.147, "PBEsol": -1.057, "RPBE": -1.047, "r2SCAN in VASP": -1.145}, "agreement": "The methods agree on the sign. They span 0.1, or 9% of their mean size.", "sites": [{"height_ang": -0.75, "segregation_energy_eV": {"r2SCAN": -1.147, "PBEsol": -1.057, "RPBE": -1.047, "r2SCAN in VASP": -1.145}, "r2SCAN": {"without_the_guest": {"neighbours_ang": "2 Mo at 2.701, 3 Mo at 2.724, 2 Mo at 2.729, 1 Mo at 2.857, 3 Mo at 3.147", "bader_charge_e": -0.03}, "neighbours_ang": "1 Mo at 2.648, 2 Mo at 2.666, 2 Mo at 2.674, 1 Mo at 2.739, 1 Mo at 2.814, 1 Mo at 2.846, 1 Mo at 3.074, 2 Mo at 3.113", "move_off_the_site_ang": 0.08, "bader_charge_e": -0.87, "segregation_on_the_coarser_mesh_eV": -1.168}}, {"height_ang": -2.03, "segregation_energy_eV": {"r2SCAN": -0.389, "PBEsol": -0.333, "RPBE": -0.342, "r2SCAN in VASP": -0.387}, "r2SCAN": {"without_the_guest": {"neighbours_ang": "1 Mo at 2.715, 4 Mo at 2.727, 2 Mo at 2.730, 1 Mo at 2.857, 1 Mo at 3.139, 4 Mo at 3.150", "bader_charge_e": 0.02}, "neighbours_ang": "1 Mo at 2.728, 1 Mo at 2.734, 1 Mo at 2.740, 1 Mo at 2.745, 1 Mo at 2.751, 1 Mo at 2.756, 1 Mo at 2.771, 1 Mo at 2.794, 2 Mo at 3.141, 2 Mo at 3.146, 1 Mo at 3.156", "move_off_the_site_ang": 0.03, "bader_charge_e": -0.85, "segregation_on_the_coarser_mesh_eV": -0.429}}, {"height_ang": -3.32, "segregation_energy_eV": {"r2SCAN": 0.004}, "r2SCAN": {"without_the_guest": {"neighbours_ang": "1 Mo at 2.715, 3 Mo at 2.722, 4 Mo at 2.730, 1 Mo at 3.139, 3 Mo at 3.145, 2 Mo at 3.152", "bader_charge_e": 0.01}, "neighbours_ang": "1 Mo at 2.723, 1 Mo at 2.736, 2 Mo at 2.744, 2 Mo at 2.751, 1 Mo at 2.756, 1 Mo at 2.763, 1 Mo at 3.106, 1 Mo at 3.121, 2 Mo at 3.133, 2 Mo at 3.157", "move_off_the_site_ang": 0.01, "bader_charge_e": -0.84, "segregation_on_the_coarser_mesh_eV": -0.039}}, {"height_ang": -9.74, "segregation_energy_eV": {"r2SCAN": -0.006}, "r2SCAN": {"without_the_guest": {"neighbours_ang": "7 Mo at 2.728, 1 Mo at 2.732, 5 Mo at 3.150, 1 Mo at 3.154", "bader_charge_e": 0.0}, "neighbours_ang": "1 Mo at 2.742, 6 Mo at 2.749, 1 Mo at 2.753, 2 Mo at 3.139, 4 Mo at 3.145", "move_off_the_site_ang": 0.0, "bader_charge_e": -0.84, "segregation_on_the_coarser_mesh_eV": -0.069}}, {"height_ang": -11.03, "role": "the reference", "stands_at_eV": 0.0, "r2SCAN": {"without_the_guest": {"neighbours_ang": "8 Mo at 2.729, 6 Mo at 3.150", "bader_charge_e": 0.0}, "neighbours_ang": "2 Mo at 2.742, 6 Mo at 2.751, 4 Mo at 3.141, 2 Mo at 3.144", "move_off_the_site_ang": 0.0, "bader_charge_e": -0.85}}], "relaxation_volume_at_the_reference_from_the_cell's_pressure_r2SCAN_ang3": -1.5, "clean_fault_r2SCAN": {"energy_mJ_per_m2": 1591, "expansion_along_the_normal_ang": 0.18, "volume_for_each_site_ang3": 15.77}, "perfect_crystal_r2SCAN": {"space_group": "Im-3m (229)", "unstrained_cell_to_which_the_indices_refer": {"a_ang": 3.151, "b_ang": 3.151, "c_ang": 3.151, "alpha": 90.0, "beta": 90.0, "gamma": 90.0}, "bulk_modulus_at_fixed_shape_and_sites_GPa": 272}, "structures_r2SCAN": {"about": "The atoms are those nearest the guest, in Å from it, with z along the fault's normal.", "cell_ang": [[0.0, -8.912, 0.0], [8.186, 4.456, 0.0], [0.646, -2.228, 22.051]], "at_a_height_of_-0.75_ang": ["As 0.000 0.000 0.000", "Mo 0.942 0.001 -2.474", "Mo -0.882 -2.218 -1.183", "Mo -0.881 2.222 -1.184", "Mo -0.270 2.173 1.536", "Mo -0.276 -2.173 1.534", "Mo -2.738 -0.002 0.073", "Mo 2.814 0.006 0.073", "Mo 0.665 0.001 2.768", "Mo -1.809 0.002 -2.485", "Mo 1.833 2.228 -1.169", "Mo 1.835 -2.225 -1.172", "Mo -2.098 0.001 2.907", "Mo 2.517 -2.271 1.603", "Mo 2.520 2.280 1.603", "Mo -2.978 2.232 1.583", "Mo -2.982 -2.232 1.585", "Mo 0.017 -2.232 -3.750", "Mo 0.017 2.236 -3.748", "Mo -3.624 -2.219 -1.192", "Mo 3.382 0.002 2.837", "Mo -3.625 2.222 -1.192", "Mo 3.669 0.001 -2.477", "Mo 0.024 4.457 0.097", "Mo -1.148 2.228 4.128", "Mo -1.149 -2.224 4.130", "Mo 1.568 -2.225 4.140", "Mo 1.570 2.228 4.140"], "at_the_reference": ["As 0.000 0.000 0.000", "Mo 0.914 0.000 -2.585", "Mo -0.914 0.000 2.585", "Mo 2.750 0.000 0.001", "Mo 0.916 2.249 1.290", "Mo -0.916 -2.248 -1.290", "Mo -2.750 0.000 -0.001", "Mo 0.916 -2.251 1.292", "Mo -0.916 2.251 -1.292", "Mo 1.815 0.000 2.561", "Mo -1.815 0.000 -2.561", "Mo 1.822 2.218 -1.280", "Mo -1.822 -2.218 1.280", "Mo 1.821 -2.220 -1.280", "Mo -1.821 2.220 1.280", "Mo 3.634 -2.229 1.286", "Mo -3.634 2.229 -1.286", "Mo 3.635 2.231 1.288", "Mo -3.635 -2.231 -1.288", "Mo 0.000 -4.456 0.000", "Mo 0.000 -2.235 -3.858", "Mo 0.000 2.235 3.858", "Mo 0.001 2.233 -3.859", "Mo -0.001 -2.233 3.859", "Mo -3.648 0.001 2.573", "Mo 3.648 -0.001 -2.573"]}, "run_times": ["r²SCAN relaxation of the perfect crystal, in our DFT code (1 atoms): 13 s on 8 vCPUs (AMD EPYC).", "r²SCAN single points of the perfect crystal, in our DFT code, in which at least one calculation stopped for want of memory (17 atoms): 650 s on 8 vCPUs (AMD EPYC).", "r²SCAN relaxations and single points along a slip, in our DFT code, 2 runs (17 atoms): 301 to 2,166 s each on 16 vCPUs (AMD EPYC).", "a search of a guest's sites and forms on the learned potential PET-MAD (102 atoms): 34 s on 16 vCPUs (AMD EPYC).", "r²SCAN runs of the wide cell without a guest, in our DFT code, 2 runs (102 atoms): 174 to 820 s each on 16 vCPUs (AMD EPYC, Intel Xeon).", "r²SCAN relaxation and single point of a guest at one site, in our DFT code, 5 runs (102 atoms): 1,759 to 5,174 s each on 16 vCPUs (Intel Xeon, Intel Xeon 6975P-C).", "PBEsol search for the perfect crystal's volume, in our DFT code (1 atoms): 5 s on 8 vCPUs (AMD EPYC).", "PBEsol single points on r²SCAN's structures, in our DFT code, 3 runs (102 atoms): 503 to 1,730 s each on 16 vCPUs (Intel Xeon).", "RPBE search for the perfect crystal's volume, in our DFT code (1 atoms): 6 s on 8 vCPUs (AMD EPYC).", "RPBE single points on r²SCAN's structures, in our DFT code, 3 runs (102 atoms): 715 to 958 s each on 16 vCPUs (Intel Xeon)."]}